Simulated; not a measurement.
{"series": "the In 3d line of In that is bonded to two As and two O at an interface, from that of the InAs there, by the stack", "what_changes": "the stack, and the atom's own place and strain", "about": "These values are gathered from the members' own records, and the series may have further members that aren't given here. A pair of members is compared in the methods that have both. The methods disagree on it if two put it in opposite orders, each by more than any stated margin, and it's otherwise too close to tell if one is within that margin. Signs are counted likewise. A percentage is null where the mean size is within the margin. Agreement between methods doesn't show that they're right.", "quantities": [{"quantity": "its shift, in eV", "methods_and_checks": ["XPS binding energies by ΔSCF in VASP 6.6.1, with plane waves to 420 eV and PAW potentials, in the screened hybrid HSE06, the meta-GGA r²SCAN and the GGA PBEsol, each self-consistent. A binding energy is the total energy with one core electron taken from one atom, less the ground state's, with the atoms held. The valence electrons relax about the hole. The hole is spherical and has no spin, and the other core electrons are frozen, so there are no multiplets, spin–orbit splittings, satellites or widths. The structures were relaxed beforehand in our DFT code's HSE06. The runs have the one k-point (¼, ¼, ¼). The electron leaves the cell, and the hole's periodic images are removed by this study's own solution of Komsa and Pasquarello's model, with the layers' calculated optical permittivities. That leaves a lone hole at its nearest interface, with the thick layer on each side going on for ever, and with any layer of under 8.5 Å between them as it is. No layer has free carriers. Each binding energy is calculated as a difference from the same line in a gas. A shift uses no measured value. The valence edge of InAs is its bulk's, at the layer's middle in the clean stack, in each functional's own bands, and a crystal's includes spin–orbit coupling. Its distance from this cell's last filled level is our DFT code's, with r²SCAN's for PBEsol. A measurement from the Fermi level is higher by that level's height over the edge. Against measurements, this study's HSE06 values (r²SCAN's at metals) were off on average by 0.32 eV (28.4%) in 55 shifts of atoms at interfaces or defects (with the right sign in 50 of the 51 of 0.3 eV or more), 0.33 eV (12.1%) in 16 shifts between layers (with the right sign in 16 of the 16 of 0.3 eV or more) and 0.42 eV (42% of a typical shift of 1 eV) in 38 lines counted from another element's or from a metal's Fermi level. Our marks are 25% with nine right signs in ten for each of the first two groups, and 0.5 eV for the third. By those, the first misses. Without GeO₂'s values, whose miss led us to change Ge's PAW file, the first group was 0.29 eV (26.6%) off, and the first misses. 49 more measured values have no calculated one. A measured peak's assignment to a bonding is itself often inferred, and some were measured on another shell, as Ga's and Ge's 3d. Of the shifts in the first two groups, In's 2 were 0.20 eV (41%) off, too small. As a test of the frozen core, HSE06's shifts between gas molecules were set against all-electron ΔSCF in PySCF: In 3d was, in one shift, within 0.01 eV (1%). Each value is one atom's, in one small model, and atoms of one bonding differ by a few tenths of an eV in a glass. The core is frozen but for the hole."], "members": [{"member": "In5 in a stack of HfO₂ on In-terminated InAs(001), 0.5 Å into the InAs from interface 2", "HSE06": 0.11, "r²SCAN": 0.09, "PBEsol": 0.03}, {"member": "In7 in a stack of Al₂O₃ on In-terminated InAs(001), 0.7 Å into the InAs from interface 2", "HSE06": 0.11, "r²SCAN": 0.1, "PBEsol": 0.06}], "agreement": {"margin": 0.1, "all methods": {"on_each_member's_sign": {"agree": 0, "disagree": 0, "too_close_to_tell": 2}, "on_each_pair's_order": {"agree": 0, "disagree": 0, "too_close_to_tell": 1}}, "r²SCAN against HSE06": {"on_each_member's_sign": {"agree": 0, "disagree": 0, "too_close_to_tell": 2}, "on_each_pair's_order": {"agree": 0, "disagree": 0, "too_close_to_tell": 1}, "mean_difference": -0.015, "mean_absolute_difference_as_percent_of_the_mean_size": 13.6, "mean_absolute_difference_in_changes_between_members_as_percent_of_their_mean_size": null}, "PBEsol against HSE06": {"on_each_member's_sign": {"agree": 0, "disagree": 0, "too_close_to_tell": 2}, "on_each_pair's_order": {"agree": 0, "disagree": 0, "too_close_to_tell": 1}, "mean_difference": -0.065, "mean_absolute_difference_as_percent_of_the_mean_size": 59.1, "mean_absolute_difference_in_changes_between_members_as_percent_of_their_mean_size": null}}}]}